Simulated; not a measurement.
{"material": "Fm-3m CaF₂(110) on P2₁/c Ca₃WO₆(001)", "family": "junctions of semiconductors and insulators", "design": {"substrate": "Ca3WO6", "film": "CaF2", "fit": 1}, "method": "One abrupt interface between two stoichiometric slabs in vacuum, at 0 K, with the film strained to the substrate. Indices are on the axes of each space group's standard setting. Each crystal was relaxed beforehand in r²SCAN+rVV10 in VASP. The learned potential PET-MAD ranked its faces and endings, and with D3 chose the arrangement, and but for magnetic metals and some other magnets set the film's thinning and inner displacements and each slab's far face, which DFT holds as they are. r²SCAN+rVV10 in our DFT code (PAW, 480 eV, dipole correction) relaxed up to 6 Å on each side of the interface, and the same atoms of each slab alone, for up to three pairs of endings. The values are those of the pair with the highest work of separation less the cost of its two cuts, which is the potential's less what the bare slabs gain in DFT. Band edges are those of the unstrained bulk crystals in HSE06, plus any spin–orbit shift from r²SCAN in VASP, lined up by the atoms' potentials in each slab's middle, and followed to the interface along any field there.", "check_against_measurements": {"summary": "The valence offsets were compared with published measurements on 103 pairs, whatever face was measured, and the conduction offsets on 40, many of them derived from measured gaps. They were 0.91 and 0.93 eV off (root mean square). Half of the valence offsets were within 0.38 eV, but 19 missed by over 1 eV, and the worst by 3.9 eV. Sorted afterwards, those with a face that is said to be made neutral by a partly filled plane, or with a warning of a field, did no better than predicting no change, and those with a gap of over 6 eV were about 1.2 eV off. The work and the dipole are unchecked. About a fifth of the library was added after this comparison: most of its magnets, ordered alloys and semimetals, every crystal of over 24 atoms, and those with Pr, Nd or a noble gas.", "properties": {"valence offset": {"bar": "missed, with a mean error in a change of 0.92 eV, against a bar of 0.35 and 1.76 for predicting no change", "least_change_taken_as_resolved": "0.95 eV"}, "conduction offset": {"bar": "missed, with a mean error in a change of 0.70 eV, against a bar of 0.35 and 1.42 for predicting no change", "least_change_taken_as_resolved": "0.95 eV"}}}, "known_limit": "Our DFT code often warns that a k-mesh, which is shifted off Γ, lacks the crystal's symmetry. For 107 bulk crystals with that warning, the HSE06 gaps were within 0.1 eV of VASP's. Its effect on the slabs is untested.", "warnings": ["Nothing tests how far the two crystals would react in time, or whether this interface could be grown. Other faces, endings or oxygen contents can give very different values."], "caution": "Some of these results are doubtful; see the notes after them.", "substrate": {"formula": "Ca3WO6", "space_group": "P2_1/c", "lattice_lengths_A": [5.518, 5.811, 9.664], "face": "(001)", "cells_in_the_ending": 1, "outer_planes_before_relaxing": "Ca₂O, O at 0.4 Å, O₂ at 1.7 Å, CaW at 2.2 Å", "on_the_relaxed_bare_face": "each element's outermost atom lies at a depth of 0.0 Å for O, 0.3 Å for Ca and 2.1 Å for W", "hse06_gap_eV": 4.62, "r2scan_rvv10_gap_without_spin_orbit_coupling_eV": 3.63, "spin_orbit_coupling_included": true, "bare_ionisation_energy_eV": 6.13, "bare_electron_affinity_eV": 1.51}, "film": {"formula": "CaF2", "space_group": "Fm-3m", "lattice_lengths_A": [5.427, 5.427, 5.427], "face": "(110)", "cells_in_the_ending": 1, "outer_planes_before_relaxing": "CaF₂, CaF₂ at 1.9 Å", "on_the_relaxed_bare_face": "each element's outermost atom lies at a depth of 0.0 Å for F and 0.2 Å for Ca", "note": "The lattice lengths are the unstrained crystal's, and the bare levels the strained film's.", "hse06_gap_eV": 9.49, "r2scan_rvv10_gap_without_spin_orbit_coupling_eV": 7.94, "spin_orbit_coupling_included": false, "bare_ionisation_energy_eV": 8.8, "bare_electron_affinity_eV": -0.69}, "fit": "3 cells of CaF₂(110) on 2 of Ca₃WO₆(001), with [001] along [100], in 64.1 Å² and 190 atoms; the film is strained by +1.7% and +1.0% in the plane and −1.1% along its normal", "values": {"valence_offset_eV": -2.88, "conduction_offset_eV": 1.99, "work_of_separation_J_per_m2": 1.03, "shortest_distance_across_A": 2.21, "interface_dipole_eV": -0.21, "alignment": "straddling (type I), with the lower conduction edge in Ca₃WO₆ and the higher valence edge in Ca₃WO₆"}, "standard_errors": {}, "definitions": {"valence_offset_eV": "The film's valence edge less the substrate's.", "conduction_offset_eV": "The film's conduction edge less the substrate's.", "work_of_separation_J_per_m2": "The energy to part the interface into two relaxed slabs, with the film still strained.", "shortest_distance_across_A": "The shortest distance between an atom of the substrate and one of the film.", "interface_dipole_eV": "How far joining raises the film's levels against the substrate's, from where a common vacuum level puts them."}, "search": ["the learned potential PET-MAD, with D3's dispersion, relaxed 32 placings of 2 pairs of endings, and has a work of separation of 1.16 J/m² for this one", "Ca₃WO₆ ends, before relaxing and in one cell of its face, in Ca₂O, O at 0.4 Å, O₂ at 1.7 Å, CaW at 2.2 Å", "CaF₂ ends, before relaxing and in one cell of its face, in CaF₂, CaF₂ at 1.9 Å"], "other_endings": ["in the same DFT with Ca₃WO₆ ending in O₂, CaW at 0.6 Å, O₂ at 1.1 Å, Ca₂O at 2.5 Å, which ranks 0.12 J/m² behind: valence offset −2.76 eV, conduction offset +2.11 eV, dipole −0.90 eV and work of separation 0.91 J/m², with a bare ionisation energy of 6.95 eV for Ca₃WO₆ and F–W nearest across (its joined cell's furthest atom, of F, moved 1.11 Å)"], "bonding": "shortest distance across 2.21 Å (Ca–O, the film's atom first); contacts within 1.17 times their covalent radii and 0.7 Å of both atoms' shortest: Ca–O 4.7 per nm² at 2.21–2.67 Å, F–Ca 6.2 per nm² at 2.29–2.37 Å", "structure": {"cell_A": [[5.518, 0.0, 0.0], [0.0, 11.623, 0.0], [0.0, 0.0, 51.2]], "symbols": "O O Ca W O O O Ca Ca O O O Ca W O O O Ca Ca O O O Ca W O O O Ca Ca O O O Ca W O O O Ca Ca O O O Ca W O O O Ca Ca O O O Ca W O O O Ca Ca O O O Ca W O O O Ca Ca O O O Ca W O O O Ca Ca O O O Ca W O O O Ca Ca O O O Ca W O O O Ca Ca O Ca F F Ca F F Ca F F Ca F F Ca F F Ca F F Ca F F Ca F F Ca F F Ca F F Ca F F Ca F F Ca F F Ca F F Ca F F Ca F F Ca F F Ca F F Ca F F Ca F F Ca F F Ca F F Ca F F Ca F F Ca F F Ca F F Ca F F Ca F F Ca F F Ca F F", "substrate_atoms": 100, "positions_from_the_learned_potential_A": [[0.95, 4.42, 6.57], [1.64, 1.13, 7.1], [2.79, 3.07, 7.14], [0.29, 11.61, 7.54], [4.19, 4.71, 7.84], [4.6, 1.49, 7.73], [0.9, 5.41, 9.21], [3.06, 0.41, 9.2], [5.45, 3.16, 9.26], [2.24, 2.67, 9.44], [3.8, 4.5, 10.74], [4.4, 1.84, 10.82], [0.09, 11.6, 11.33], [2.84, 2.92, 11.25], [1.28, 3.92, 11.68], [1.94, 1.3, 11.84], [3.49, 3.22, 13.07], [0.18, 2.56, 13.21], [2.75, 5.46, 13.31], [4.96, 0.31, 13.46], [0.99, 4.21, 14.69], [1.65, 1.02, 14.85], [2.83, 2.91, 15.25], [0.07, 0.0, 15.25], [4.02, 4.8, 15.66], [4.67, 1.6, 15.82], [0.7, 5.5, 17.05], [2.91, 0.35, 17.2], [5.49, 3.25, 17.29], [2.18, 2.59, 17.44], [3.73, 4.51, 18.67], [4.38, 1.89, 18.83], [0.05, 0.0, 19.24], [2.81, 2.91, 19.24], [1.24, 3.92, 19.64], [1.89, 1.3, 19.8], [3.41, 3.24, 21.04], [0.11, 2.59, 21.22], [2.69, 5.46, 21.3], [4.9, 0.35, 21.31], [0.97, 4.19, 22.72], [1.63, 0.97, 22.74], [2.8, 2.87, 23.36], [5.51, 0.09, 23.13], [4.05, 4.82, 23.88], [4.75, 1.79, 23.52], [0.87, 5.43, 25.08], [2.6, 11.59, 25.01], [0.14, 3.15, 25.15], [2.13, 2.15, 25.39], [0.95, 10.23, 6.57], [1.64, 6.94, 7.1], [2.79, 8.88, 7.14], [0.29, 5.8, 7.54], [4.19, 10.52, 7.84], [4.6, 7.3, 7.73], [0.9, 11.22, 9.21], [3.06, 6.23, 9.2], [5.45, 8.97, 9.26], [2.24, 8.48, 9.44], [3.8, 10.31, 10.74], [4.4, 7.66, 10.82], [0.09, 5.79, 11.33], [2.84, 8.73, 11.25], [1.28, 9.73, 11.68], [1.94, 7.11, 11.84], [3.49, 9.03, 13.07], [0.18, 8.37, 13.21], [2.75, 11.28, 13.31], [4.96, 6.12, 13.46], [0.99, 10.02, 14.69], [1.65, 6.83, 14.85], [2.83, 8.72, 15.25], [0.07, 5.81, 15.25], [4.02, 10.61, 15.66], [4.67, 7.42, 15.82], [0.7, 11.31, 17.05], [2.91, 6.16, 17.2], [5.49, 9.06, 17.29], [2.18, 8.41, 17.44], [3.73, 10.32, 18.67], [4.38, 7.7, 18.83], [0.05, 5.81, 19.24], [2.81, 8.72, 19.24], [1.24, 9.73, 19.64], [1.89, 7.11, 19.8], [3.46, 9.01, 21.0], [0.14, 8.35, 21.23], [2.73, 11.28, 21.24], [4.95, 6.07, 21.53], [0.92, 10.03, 22.66], [1.64, 6.84, 22.89], [2.79, 8.78, 23.15], [0.08, 5.78, 23.35], [3.9, 10.68, 23.4], [4.68, 7.43, 23.85], [0.35, 11.45, 24.94], [2.85, 6.58, 25.04], [5.5, 9.21, 25.09], [2.19, 8.84, 25.32], [4.65, 3.25, 44.44], [0.43, 1.32, 44.63], [3.36, 1.32, 44.63], [1.89, 1.32, 42.8], [3.25, 3.26, 42.69], [0.53, 3.26, 42.69], [4.65, 3.26, 40.79], [0.51, 1.32, 40.83], [3.28, 1.32, 40.83], [1.89, 1.32, 38.92], [3.27, 3.26, 38.92], [0.52, 3.26, 38.92], [4.65, 3.26, 37.03], [0.51, 1.32, 37.03], [3.28, 1.32, 37.03], [1.89, 1.32, 35.13], [3.27, 3.26, 35.13], [0.52, 3.26, 35.13], [4.65, 3.26, 33.23], [0.51, 1.32, 33.23], [3.28, 1.32, 33.23], [1.89, 1.28, 31.33], [3.24, 3.26, 31.32], [0.52, 3.2, 31.29], [4.6, 3.28, 29.46], [0.52, 1.24, 29.24], [3.35, 1.33, 29.4], [2.01, 1.72, 27.59], [3.23, 3.56, 27.67], [0.4, 3.36, 27.44], [4.65, 7.13, 44.44], [0.43, 5.19, 44.63], [3.36, 5.19, 44.63], [1.89, 5.19, 42.8], [3.25, 7.13, 42.69], [0.53, 7.13, 42.69], [4.65, 7.13, 40.79], [0.51, 5.19, 40.83], [3.28, 5.19, 40.83], [1.89, 5.2, 38.92], [3.27, 7.13, 38.92], [0.52, 7.13, 38.92], [4.65, 7.13, 37.03], [0.51, 5.2, 37.03], [3.28, 5.2, 37.03], [1.89, 5.2, 35.13], [3.27, 7.13, 35.13], [0.52, 7.13, 35.13], [4.65, 7.13, 33.23], [0.51, 5.2, 33.23], [3.28, 5.2, 33.23], [1.89, 5.22, 31.4], [3.27, 7.19, 31.34], [0.52, 7.12, 31.33], [4.66, 7.16, 29.41], [0.41, 5.17, 29.52], [3.19, 5.32, 29.52], [1.71, 5.24, 27.73], [3.23, 6.87, 27.27], [0.56, 7.14, 27.6], [4.65, 11.0, 44.44], [0.43, 9.07, 44.63], [3.36, 9.07, 44.63], [1.89, 9.07, 42.8], [3.25, 11.0, 42.69], [0.53, 11.0, 42.69], [4.65, 11.01, 40.79], [0.51, 9.07, 40.83], [3.28, 9.07, 40.83], [1.89, 9.07, 38.92], [3.27, 11.01, 38.92], [0.52, 11.01, 38.92], [4.65, 11.01, 37.03], [0.51, 9.07, 37.03], [3.28, 9.07, 37.03], [1.89, 9.07, 35.13], [3.27, 11.01, 35.13], [0.52, 11.01, 35.13], [4.65, 11.01, 33.23], [0.51, 9.07, 33.23], [3.28, 9.07, 33.23], [1.9, 9.08, 31.38], [3.27, 10.98, 31.26], [0.5, 11.05, 31.29], [4.67, 10.93, 29.31], [0.58, 9.08, 29.54], [3.33, 9.04, 29.34], [1.93, 8.97, 27.57], [2.74, 11.21, 27.3], [5.36, 9.94, 27.24]], "relaxed_positions_A": [[0.95, 4.42, 6.57], [1.64, 1.13, 7.1], [2.79, 3.07, 7.14], [0.29, 11.61, 7.54], [4.19, 4.71, 7.84], [4.6, 1.49, 7.73], [0.9, 5.41, 9.21], [3.06, 0.41, 9.2], [5.45, 3.16, 9.26], [2.24, 2.67, 9.44], [3.8, 4.5, 10.74], [4.4, 1.84, 10.82], [0.09, 11.6, 11.33], [2.84, 2.92, 11.25], [1.28, 3.92, 11.68], [1.94, 1.3, 11.84], [3.49, 3.22, 13.07], [0.18, 2.56, 13.21], [2.75, 5.46, 13.31], [4.96, 0.31, 13.46], [0.99, 4.21, 14.69], [1.65, 1.02, 14.85], [2.83, 2.91, 15.25], [0.07, 0.0, 15.25], [4.02, 4.8, 15.66], [4.67, 1.6, 15.82], [0.7, 5.5, 17.05], [2.91, 0.35, 17.2], [5.49, 3.25, 17.29], [2.18, 2.59, 17.44], [3.73, 4.51, 18.67], [4.38, 1.89, 18.83], [0.05, 0.0, 19.24], [2.81, 2.91, 19.24], [1.24, 3.92, 19.64], [1.89, 1.3, 19.8], [3.41, 3.25, 21.05], [0.11, 2.59, 21.19], [2.7, 5.46, 21.28], [4.91, 0.34, 21.33], [0.97, 4.18, 22.74], [1.66, 0.96, 22.75], [2.81, 2.87, 23.35], [5.53, 0.09, 23.13], [4.07, 4.8, 23.92], [4.75, 1.78, 23.53], [0.89, 5.42, 25.11], [2.62, 11.6, 24.99], [0.14, 3.15, 25.12], [2.15, 2.15, 25.4], [0.95, 10.23, 6.57], [1.64, 6.94, 7.1], [2.79, 8.88, 7.14], [0.29, 5.8, 7.54], [4.19, 10.52, 7.84], [4.6, 7.3, 7.73], [0.9, 11.22, 9.21], [3.06, 6.23, 9.2], [5.45, 8.97, 9.26], [2.24, 8.48, 9.44], [3.8, 10.31, 10.74], [4.4, 7.66, 10.82], [0.09, 5.79, 11.33], [2.84, 8.73, 11.25], [1.28, 9.73, 11.68], [1.94, 7.11, 11.84], [3.49, 9.03, 13.07], [0.18, 8.37, 13.21], [2.75, 11.28, 13.31], [4.96, 6.12, 13.46], [0.99, 10.02, 14.69], [1.65, 6.83, 14.85], [2.83, 8.72, 15.25], [0.07, 5.81, 15.25], [4.02, 10.61, 15.66], [4.67, 7.42, 15.82], [0.7, 11.31, 17.05], [2.91, 6.16, 17.2], [5.49, 9.06, 17.29], [2.18, 8.41, 17.44], [3.73, 10.32, 18.67], [4.38, 7.7, 18.83], [0.05, 5.81, 19.24], [2.81, 8.72, 19.24], [1.24, 9.73, 19.64], [1.89, 7.11, 19.8], [3.47, 9.01, 21.01], [0.14, 8.36, 21.2], [2.74, 11.28, 21.22], [4.97, 6.06, 21.55], [0.93, 10.02, 22.67], [1.67, 6.81, 22.91], [2.79, 8.78, 23.15], [0.09, 5.77, 23.36], [3.93, 10.66, 23.42], [4.69, 7.42, 23.86], [0.37, 11.46, 24.95], [2.87, 6.56, 25.02], [5.49, 9.23, 25.06], [2.2, 8.84, 25.32], [4.63, 3.25, 44.4], [0.41, 1.32, 44.58], [3.34, 1.32, 44.59], [1.87, 1.32, 42.76], [3.23, 3.26, 42.65], [0.51, 3.26, 42.65], [4.63, 3.26, 40.75], [0.49, 1.32, 40.79], [3.26, 1.32, 40.79], [1.87, 1.32, 38.88], [3.24, 3.26, 38.88], [0.5, 3.26, 38.88], [4.63, 3.26, 36.99], [0.49, 1.32, 36.99], [3.26, 1.32, 36.99], [1.87, 1.32, 35.09], [3.24, 3.26, 35.09], [0.5, 3.26, 35.09], [4.63, 3.26, 33.19], [0.49, 1.32, 33.19], [3.26, 1.32, 33.19], [1.87, 1.28, 31.28], [3.22, 3.26, 31.3], [0.5, 3.2, 31.27], [4.58, 3.29, 29.43], [0.49, 1.23, 29.24], [3.33, 1.33, 29.39], [1.98, 1.7, 27.56], [3.16, 3.54, 27.7], [0.35, 3.33, 27.43], [4.63, 7.13, 44.4], [0.41, 5.19, 44.58], [3.34, 5.19, 44.59], [1.87, 5.19, 42.76], [3.23, 7.13, 42.65], [0.51, 7.13, 42.65], [4.63, 7.13, 40.75], [0.49, 5.19, 40.79], [3.26, 5.19, 40.79], [1.87, 5.2, 38.88], [3.24, 7.13, 38.88], [0.5, 7.13, 38.88], [4.63, 7.13, 36.99], [0.49, 5.2, 36.99], [3.26, 5.19, 36.99], [1.87, 5.2, 35.09], [3.24, 7.13, 35.09], [0.5, 7.13, 35.09], [4.63, 7.13, 33.19], [0.49, 5.2, 33.19], [3.26, 5.19, 33.19], [1.86, 5.22, 31.34], [3.24, 7.18, 31.33], [0.5, 7.12, 31.31], [4.63, 7.15, 29.37], [0.39, 5.16, 29.49], [3.17, 5.32, 29.5], [1.67, 5.23, 27.65], [3.22, 6.87, 27.28], [0.55, 7.15, 27.62], [4.63, 11.0, 44.4], [0.41, 9.07, 44.58], [3.34, 9.06, 44.59], [1.87, 9.07, 42.76], [3.23, 11.0, 42.65], [0.51, 11.0, 42.65], [4.63, 11.01, 40.75], [0.49, 9.07, 40.79], [3.26, 9.07, 40.79], [1.87, 9.07, 38.88], [3.24, 11.01, 38.88], [0.5, 11.01, 38.88], [4.63, 11.01, 36.99], [0.49, 9.07, 36.99], [3.26, 9.07, 36.99], [1.87, 9.07, 35.09], [3.24, 11.01, 35.09], [0.5, 11.01, 35.09], [4.63, 11.01, 33.19], [0.49, 9.07, 33.19], [3.26, 9.07, 33.19], [1.88, 9.08, 31.32], [3.25, 10.98, 31.24], [0.48, 11.05, 31.28], [4.63, 10.93, 29.26], [0.54, 9.09, 29.52], [3.3, 9.04, 29.34], [1.92, 8.97, 27.54], [2.74, 11.2, 27.32], [5.35, 9.94, 27.23]], "largest_force_eV_per_A": 0.023}, "notes_on_the_results": {"warnings": ["The joined cell has rearranged, moving an atom of F in CaF₂ by 1.3 Å, and another search could end elsewhere."]}, "run_times": ["structure search with the learned potential PET-MAD and D3 (190 atoms): 390 s on 16 vCPUs (Intel Xeon).", "r²SCAN+rVV10 potentials and edges of a bulk crystal in our DFT code, 2 runs (3 to 20 atoms): 9 to 10 s each on 16 vCPUs (Intel Xeon).", "HSE06 band edges of a bulk crystal in our DFT code (20 atoms): 14 s on 60 vCPUs (Intel Xeon).", "HSE06 band edges of a bulk crystal in our DFT code (3 atoms): 5 s on 16 vCPUs (Intel Xeon).", "r²SCAN+rVV10 relaxation of a slab in our DFT code, 5 runs (90 to 190 atoms): 61 to 1,022 s each on 16 vCPUs (AMD EPYC).", "r²SCAN+rVV10 single point of a slab in our DFT code, 5 runs (90 to 190 atoms): 126 to 363 s each on 16 vCPUs (AMD EPYC, Intel Xeon)."]}